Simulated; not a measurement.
{"series": "Reactions with Al(CH3)3 in the gas: exchange of ligands, by its Al–CH3, at a precursor's EtCp", "what_changes": "the precursor, which may be a fragment of one or the product of its earlier exchanges, and may never have been made", "about": "These values are gathered from the members' own records, and the series may have further members that aren't given here. A pair of members is compared in the methods that have both. The methods disagree on it if two put it in opposite orders, each by more than any stated margin, and it's otherwise too close to tell if one is within that margin. Signs are counted likewise. A percentage is null where the mean size is within the margin. Agreement between methods doesn't show that they're right.", "quantities": [{"quantity": "the reaction's enthalpy at 298 K, in kJ/mol", "methods_and_checks": ["Single points in def2-TZVPD in PySCF, on ωB97X-D3(BJ) structures (or in a few cases ωB97X-V's) that the learned potential OrbMol-v2 proposed, with harmonic thermal terms. Each is one reaction of free molecules in the gas, which was listed by rule, and the pair may react faster in another way. Against measurements on small molecules, ωB97M-V missed three of our five marks. Its reaction enthalpies are off by 7 kJ/mol on average (8%) in 27 cases with no transition metal, which passed, and by 20 (24%) in 14 with one, which missed. Its 16 rates of abstraction are off threefold on average, which passed. Its 12 other rates are off twentyfold, and their changes between like cases by 106%, which missed. The worst are its only two of transition metals: Ti(NMe2)4 with NH3 is ten million times too slow, for no known reason, and Fe(CO)4 with H2, which changes spin, 20,000 times too fast. Its 20 activation energies are off by 7 kJ/mol (42%), which missed. In that order CCSD(T), which lacks that Ti case, is off by 6%, 16%, elevenfold, eightfold and 21%. Four more cases have no calculated rate. Nearly all the rates are of silanes and germanes, and none is of Mo, W, Ru, Rh or Ir, nor of an exchange between centres, a silylation, an addition to an oxo or a transfer of O."], "members": [{"member": "Co(EtCp)2 + Al(CH3)3 → Co(EtCp)(CH3) + Al(EtCp)(CH3)2 (EtCp is ethylcyclopentadienyl, C7H9) (Co(EtCp)(CH3) as a quartet)", "note": "Its own record has doubts.", "ωB97M-V": 102.2, "PW6B95-D3(BJ)": 105.7, "PBE0-D3(BJ)": 96.2, "r²SCAN-D4": 146.6}, {"member": "Ir(EtCp)(CO)2 + Al(CH3)3 → Ir(CH3)(CO)2 + Al(EtCp)(CH3)2 (EtCp is ethylcyclopentadienyl, C7H9)", "ωB97M-V": 171.7, "PW6B95-D3(BJ)": 160.8, "PBE0-D3(BJ)": 165.1, "r²SCAN-D4": 156.7}, {"member": "Ir(EtCp)(chd) + Al(CH3)3 → Ir(CH3)(chd) + Al(EtCp)(CH3)2 (EtCp is ethylcyclopentadienyl, C7H9) (chd is 1,3-cyclohexadiene, C6H8)", "ωB97M-V": 187.2, "PW6B95-D3(BJ)": 172.3, "PBE0-D3(BJ)": 176.6, "r²SCAN-D4": 162.7}, {"member": "Ir(EtCp)(cod) + Al(CH3)3 → Ir(CH3)(cod) + Al(EtCp)(CH3)2 (EtCp is ethylcyclopentadienyl, C7H9) (cod is 1,5-cyclooctadiene, C8H12)", "ωB97M-V": 186.1, "PW6B95-D3(BJ)": 168.8, "PBE0-D3(BJ)": 174.4, "r²SCAN-D4": 162.3}, {"member": "MoH2(EtCp)2 + Al(CH3)3 → MoH2(EtCp)(CH3) + Al(EtCp)(CH3)2 (EtCp is ethylcyclopentadienyl, C7H9)", "ωB97M-V": 239.0, "PW6B95-D3(BJ)": 236.8, "PBE0-D3(BJ)": 240.7, "r²SCAN-D4": 229.6}, {"member": "Ni(EtCp)2 + Al(CH3)3 → Ni(EtCp)(CH3) + Al(EtCp)(CH3)2 (EtCp is ethylcyclopentadienyl, C7H9) (Ni(EtCp)2 as a triplet) (Ni(EtCp)(CH3) as a triplet)", "ωB97M-V": 106.9, "PW6B95-D3(BJ)": 103.6, "PBE0-D3(BJ)": 102.2, "r²SCAN-D4": 114.6}, {"member": "Rh(EtCp)(CO)2 + Al(CH3)3 → Rh(CH3)(CO)2 + Al(EtCp)(CH3)2 (EtCp is ethylcyclopentadienyl, C7H9)", "note": "Its own record has doubts.", "ωB97M-V": 151.3, "PW6B95-D3(BJ)": 144.7, "PBE0-D3(BJ)": 149.2, "r²SCAN-D4": 153.3}, {"member": "Rh(EtCp)(chd) + Al(CH3)3 → Rh(CH3)(chd) + Al(EtCp)(CH3)2 (EtCp is ethylcyclopentadienyl, C7H9) (chd is 1,3-cyclohexadiene, C6H8)", "ωB97M-V": 185.5, "PW6B95-D3(BJ)": 177.0, "PBE0-D3(BJ)": 182.2, "r²SCAN-D4": 181.3}, {"member": "Rh(EtCp)(cod) + Al(CH3)3 → Rh(CH3)(cod) + Al(EtCp)(CH3)2 (EtCp is ethylcyclopentadienyl, C7H9) (cod is 1,5-cyclooctadiene, C8H12)", "ωB97M-V": 158.2, "PW6B95-D3(BJ)": 145.4, "PBE0-D3(BJ)": 150.5, "r²SCAN-D4": 148.9}, {"member": "Ru(EtCp)(dmpd) + Al(CH3)3 → Ru(dmpd)(CH3) + Al(EtCp)(CH3)2 (dmpd is 2,4-dimethylpentadienyl, C7H11) (EtCp is ethylcyclopentadienyl, C7H9)", "ωB97M-V": 246.9, "PW6B95-D3(BJ)": 232.4, "PBE0-D3(BJ)": 233.3, "r²SCAN-D4": 224.7}, {"member": "Ru(EtCp)2 + Al(CH3)3 → Ru(EtCp)(CH3) + Al(EtCp)(CH3)2 (EtCp is ethylcyclopentadienyl, C7H9)", "ωB97M-V": 300.9, "PW6B95-D3(BJ)": 292.9, "PBE0-D3(BJ)": 296.4, "r²SCAN-D4": 290.9}], "agreement": {"margin": 4.0, "all methods": {"on_each_member's_sign": {"agree": 11, "disagree": 0}, "on_each_pair's_order": {"agree": 47, "disagree": 3, "too_close_to_tell": 5}}, "PW6B95-D3(BJ) against ωB97M-V": {"on_each_member's_sign": {"agree": 11, "disagree": 0}, "on_each_pair's_order": {"agree": 49, "disagree": 1, "too_close_to_tell": 5}, "mean_difference": -8.68, "mean_absolute_difference_as_percent_of_the_mean_size": 5.0, "mean_absolute_difference_in_changes_between_members_as_percent_of_their_mean_size": 10.8}, "PBE0-D3(BJ) against ωB97M-V": {"on_each_member's_sign": {"agree": 11, "disagree": 0}, "on_each_pair's_order": {"agree": 50, "disagree": 1, "too_close_to_tell": 4}, "mean_difference": -6.28, "mean_absolute_difference_as_percent_of_the_mean_size": 3.6, "mean_absolute_difference_in_changes_between_members_as_percent_of_their_mean_size": 7.7}, "r²SCAN-D4 against ωB97M-V": {"on_each_member's_sign": {"agree": 11, "disagree": 0}, "on_each_pair's_order": {"agree": 47, "disagree": 3, "too_close_to_tell": 5}, "mean_difference": -5.85, "mean_absolute_difference_as_percent_of_the_mean_size": 8.5, "mean_absolute_difference_in_changes_between_members_as_percent_of_their_mean_size": 29.9}}}, {"quantity": "the enthalpy of the fastest path's highest saddle over the free reactants at 298 K, in kJ/mol", "methods_and_checks": ["Single points in def2-TZVPD in PySCF, on ωB97X-D3(BJ) structures (or in a few cases ωB97X-V's) that the learned potential OrbMol-v2 proposed, with harmonic thermal terms. Each is one reaction of free molecules in the gas, which was listed by rule, and the pair may react faster in another way. Against measurements on small molecules, ωB97M-V missed three of our five marks. Its reaction enthalpies are off by 7 kJ/mol on average (8%) in 27 cases with no transition metal, which passed, and by 20 (24%) in 14 with one, which missed. Its 16 rates of abstraction are off threefold on average, which passed. Its 12 other rates are off twentyfold, and their changes between like cases by 106%, which missed. The worst are its only two of transition metals: Ti(NMe2)4 with NH3 is ten million times too slow, for no known reason, and Fe(CO)4 with H2, which changes spin, 20,000 times too fast. Its 20 activation energies are off by 7 kJ/mol (42%), which missed. In that order CCSD(T), which lacks that Ti case, is off by 6%, 16%, elevenfold, eightfold and 21%. Four more cases have no calculated rate. Nearly all the rates are of silanes and germanes, and none is of Mo, W, Ru, Rh or Ir, nor of an exchange between centres, a silylation, an addition to an oxo or a transfer of O."], "members": [{"member": "Ir(EtCp)(CO)2 + Al(CH3)3 → Ir(CH3)(CO)2 + Al(EtCp)(CH3)2 (EtCp is ethylcyclopentadienyl, C7H9)", "ωB97M-V": 106.9, "PW6B95-D3(BJ)": 96.0, "PBE0-D3(BJ)": 98.8, "r²SCAN-D4": 92.0}, {"member": "Ir(EtCp)(chd) + Al(CH3)3 → Ir(CH3)(chd) + Al(EtCp)(CH3)2 (EtCp is ethylcyclopentadienyl, C7H9) (chd is 1,3-cyclohexadiene, C6H8)", "ωB97M-V": 90.3, "PW6B95-D3(BJ)": 75.7, "PBE0-D3(BJ)": 84.4, "r²SCAN-D4": 74.8}, {"member": "Ir(EtCp)(cod) + Al(CH3)3 → Ir(CH3)(cod) + Al(EtCp)(CH3)2 (EtCp is ethylcyclopentadienyl, C7H9) (cod is 1,5-cyclooctadiene, C8H12)", "ωB97M-V": 96.8, "PW6B95-D3(BJ)": 88.1, "PBE0-D3(BJ)": 90.5, "r²SCAN-D4": 81.3}, {"member": "Ni(EtCp)2 + Al(CH3)3 → Ni(EtCp)(CH3) + Al(EtCp)(CH3)2 (EtCp is ethylcyclopentadienyl, C7H9) (Ni(EtCp)2 as a triplet) (Ni(EtCp)(CH3) as a triplet)", "ωB97M-V": 27.7, "PW6B95-D3(BJ)": 19.4, "PBE0-D3(BJ)": 22.1, "r²SCAN-D4": 21.4}, {"member": "Rh(EtCp)(CO)2 + Al(CH3)3 → Rh(CH3)(CO)2 + Al(EtCp)(CH3)2 (EtCp is ethylcyclopentadienyl, C7H9)", "note": "Its own record has doubts.", "ωB97M-V": 83.7, "PW6B95-D3(BJ)": 74.4, "PBE0-D3(BJ)": 79.5, "r²SCAN-D4": 77.2}, {"member": "Rh(EtCp)(chd) + Al(CH3)3 → Rh(CH3)(chd) + Al(EtCp)(CH3)2 (EtCp is ethylcyclopentadienyl, C7H9) (chd is 1,3-cyclohexadiene, C6H8)", "ωB97M-V": 55.1, "PW6B95-D3(BJ)": 44.4, "PBE0-D3(BJ)": 51.1, "r²SCAN-D4": 44.6}, {"member": "Rh(EtCp)(cod) + Al(CH3)3 → Rh(CH3)(cod) + Al(EtCp)(CH3)2 (EtCp is ethylcyclopentadienyl, C7H9) (cod is 1,5-cyclooctadiene, C8H12)", "ωB97M-V": 76.9, "PW6B95-D3(BJ)": 60.8, "PBE0-D3(BJ)": 71.9, "r²SCAN-D4": 65.0}, {"member": "Ru(EtCp)(dmpd) + Al(CH3)3 → Ru(dmpd)(CH3) + Al(EtCp)(CH3)2 (dmpd is 2,4-dimethylpentadienyl, C7H11) (EtCp is ethylcyclopentadienyl, C7H9)", "ωB97M-V": 124.1, "PW6B95-D3(BJ)": 115.9, "PBE0-D3(BJ)": 120.0, "r²SCAN-D4": 111.3}, {"member": "Ru(EtCp)2 + Al(CH3)3 → Ru(EtCp)(CH3) + Al(EtCp)(CH3)2 (EtCp is ethylcyclopentadienyl, C7H9)", "ωB97M-V": 201.3, "PW6B95-D3(BJ)": 193.9, "PBE0-D3(BJ)": 194.7, "r²SCAN-D4": 184.9}], "agreement": {"margin": 4.0, "all methods": {"on_each_member's_sign": {"agree": 9, "disagree": 0}, "on_each_pair's_order": {"agree": 35, "disagree": 0, "too_close_to_tell": 1}}, "PW6B95-D3(BJ) against ωB97M-V": {"on_each_member's_sign": {"agree": 9, "disagree": 0}, "on_each_pair's_order": {"agree": 35, "disagree": 0, "too_close_to_tell": 1}, "mean_difference": -10.5, "mean_absolute_difference_as_percent_of_the_mean_size": 10.9, "mean_absolute_difference_in_changes_between_members_as_percent_of_their_mean_size": 6.3}, "PBE0-D3(BJ) against ωB97M-V": {"on_each_member's_sign": {"agree": 9, "disagree": 0}, "on_each_pair's_order": {"agree": 36, "disagree": 0}, "mean_difference": -5.53, "mean_absolute_difference_as_percent_of_the_mean_size": 5.8, "mean_absolute_difference_in_changes_between_members_as_percent_of_their_mean_size": 3.0}, "r²SCAN-D4 against ωB97M-V": {"on_each_member's_sign": {"agree": 9, "disagree": 0}, "on_each_pair's_order": {"agree": 35, "disagree": 0, "too_close_to_tell": 1}, "mean_difference": -12.3, "mean_absolute_difference_as_percent_of_the_mean_size": 12.8, "mean_absolute_difference_in_changes_between_members_as_percent_of_their_mean_size": 8.3}}}]}